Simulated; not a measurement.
{"formula": "Rb2ZrAs2S6", "space_group": "P-3", "property": "band gap", "method": {"name": "HSE06, without phonons or spin–orbit coupling, but for the values that name the coupling", "program": "dft", "known_error": "In our tests on 150 semiconductors to which it gave 1 to 4 eV, HSE06 missed the measured gap by 0.3 eV on average, and was up to about 1 eV too narrow in ionic ones."}, "notes": ["HSE06's band edges were sought on its k-mesh, at points where the ground state's bands lie at or near their edges, and where its own levels pointed to a narrower gap. So a place that symmetry doesn't fix is usually taken from those bands, and is only rough.", "Coordinates of k are in the reciprocal axes of the conventional cell."], "values": {"band_gap_eV": 2.49, "gap_type": "indirect", "valence_top_at": "near k = (0.37, −0.16, 0.31)", "conduction_bottom_at": "near k = (0.22, 0, 0.02)", "least_direct_gap_eV": 2.53, "least_direct_gap_at": "Γ", "band_gap_with_spin_orbit_eV": 2.49}, "structure": {"cell": {"a": 6.787, "c": 7.41}, "sites": [["Rb", "2d", "1/3", "2/3", 0.4084], ["Zr", "1a", 0, 0, 0], ["As", "2d", "1/3", "2/3", 0.9351], ["S", "6g", 0.1088, 0.3377, 0.7852]], "relaxed_in": "r²SCAN+rVV10", "starting_structure": "a guess, made by putting other elements into another crystal's structure, and relaxing or resizing it with learned potentials"}, "ground_state": {"method": "r²SCAN+rVV10", "program": "dft", "energy_above_hull_meV_per_atom": 0, "band_gap_eV": 1.92, "magnetic_order": "none"}, "notes_on_the_results": {"notes": ["At their nearest, the two edges' k-points lie 0.29 Å⁻¹ apart.", "Spin–orbit coupling doesn't change the gap in r²SCAN on this structure, and so is taken not to change HSE06's."]}, "run_times": {"this_property": ["HSE06 single point with band energies (11 atoms, 36 k-points, bands at 5 k-points): 19 s on 16 vCPUs (AMD EPYC).", "r²SCAN single point, 2 runs (11 atoms): 6 s (36 k-points) and 11 s (150 k-points) on 4 vCPUs.", "r²SCAN single point with band energies, 3 runs (11 atoms, 36 k-points): from 8 s (bands at 15 k-points) to 16 s (bands at 47 k-points) on 4 vCPUs, summing to 39 s.", "r²SCAN+SOC single point with band energies (11 atoms, 36 k-points, with a search for the band edges over many further k-points): 10 s on 16 vCPUs (AMD EPYC).", "Together these used 11 vCPU-minutes.", "Of these, the runs added for a study of the band edges with spin–orbit coupling (methods run: r²SCAN, r²SCAN+SOC) used 6.4 vCPU-minutes.", "A calculation may also rest on runs that weren't added for it."]}}